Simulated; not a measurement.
{"reaction": "IrF6 + AlH3 → IrHF5 + AlH2F", "what": "Exchange of ligands in the gas: F on Ir changes places with H on the Al of AlH3.", "about": "One reaction of two uncharged molecules in the gas. The first is a precursor for atomic layer or chemical vapour deposition, a fragment of one or the product of its earlier exchanges, and the other a co-reactant, etchant, by-product or radical that it may meet. Such reactions run where doses overlap, and are only analogues of those on a surface. The reaction was listed by rule, so the same pair may react faster in another way, and its molecules may never have been made. Each is taken as a monomer, though some, such as BH3 and many of Al's, dimerise. Formulas show which atoms are joined, and no multiple bonds.", "method": {"program": "PySCF 2.15.1, in Gaussian basis sets with density fitting. Elements beyond Kr have scalar-relativistic core potentials, and lighter ones no relativity.", "search": "The learned potential OrbMol-v2 searched each molecule's shapes, conformers and spins. It sought the path from random guesses with the bonds half made, and by drawing the free molecules together, and followed each saddle down on both sides. Isomers of one complex are taken to interconvert freely.", "structures": "The lowest few forms of each molecule and the lowest path's saddles were relaxed in ωB97X-D3(BJ), in def2-TZVP with def2-SVP on C and H. So were that path's intermediates, and the reactants' complex and the deepest one where the potential binds them by over 34 kJ/mol, in one whole spin. That functional also gave the harmonic vibrations (by finite differences), the dipoles, the Mayer bond orders and the Hirshfeld charges, whose free atoms are spherical, spin-restricted Hartree–Fock ones.", "energies": "Single points on those structures in def2-TZVPD, with no counterpoise correction. ωB97M-V is the main method, and each molecule has the spin that is lowest in it. Open shells are unrestricted, and so is a singlet saddle, pair's complex or molecule with a partly filled d shell, where ωB97X-D3(BJ) finds that lower. Those states were tested for stability only in that functional, from which the others start. The d⁰ molecules of Cr, Ru and Os were tested too, unless a doubt says otherwise, but are taken as open shells only where all four functionals prefer that by 8 kJ/mol or more, since exact exchange favours it. Other singlet molecules are restricted and untested. r²SCAN has no exact exchange, and usually puts barriers too low. Spin–orbit coupling is left out, but for the levels of free O, OH and halogen atoms, which are from separate first-order PBE0 runs in our DFT code.", "CCSD(T)": "On restricted Hartree–Fock orbitals with a frozen core, in def2-TZVPP, plus MP2's change on going to def2-QZVPP. It isn't extrapolated to a complete basis. Transition metals' outer s and p shells, and the d shells of Ga to Br and In to I, are correlated in these valence bases with no counterpoise correction, which overbinds their saddles and complexes (by up to 26 kJ/mol, or 39%, in a few tests in MP2).", "thermal_terms": "Ideal gases at 1 bar, of rigid rotors with unscaled harmonic vibrations, each in one conformer. The entropy of modes under about 100 cm⁻¹ is damped by Grimme's formula. All the methods share these terms."}, "known_errors": ["Against measurements on small molecules, ωB97M-V missed three of our five marks. Its reaction enthalpies are off by 7 kJ/mol on average (8%) in 27 cases with no transition metal, which passed, and by 20 (24%) in 14 with one, which missed. Its 16 rates of abstraction are off threefold on average, which passed. Its 12 other rates are off twentyfold, and their changes between like cases by 106%, which missed. The worst are its only two of transition metals: Ti(NMe2)4 with NH3 is ten million times too slow, for no known reason, and Fe(CO)4 with H2, which changes spin, 20,000 times too fast. Its 20 activation energies are off by 7 kJ/mol (42%), which missed. In that order CCSD(T), which lacks that Ti case, is off by 6%, 16%, elevenfold, eightfold and 21%. Four more cases have no calculated rate. Nearly all the rates are of silanes and germanes, and none is of Mo, W, Ru, Rh or Ir, nor of an exchange between centres, a silylation, an addition to an oxo or a transfer of O.", "In 47 random cases with a rate, most of them small, a separate search from other random starts gave one over ten times higher in 1 (2%), by 300,000 times, and over ten times lower in 2.", "DFT refines only the potential's lowest saddle for a stage, unless that fails. "], "molecules": {"IrF6": {"spin": "quartet", "reacting_bonds": ["Ir–F 1.83 Å, order 0.96"], "charges_e": ["Ir +0.87"], "dipole_D": 0.0, "symmetry_number": 24}, "AlH3": {"spin": "singlet", "reacting_bonds": ["Al–H 1.59 Å, order 0.95"], "charges_e": ["Al +0.49"], "dipole_D": 0.0, "symmetry_number": 6}, "IrHF5": {"spin": "quartet", "reacting_bonds": ["Ir–H 1.59 Å, order 0.88"], "charges_e": ["Ir +0.77"], "dipole_D": 2.1, "symmetry_number": 4}, "AlH2F": {"spin": "singlet", "reacting_bonds": ["Al–F 1.66 Å, order 1.08"], "charges_e": ["Al +0.61"], "dipole_D": 1.37, "symmetry_number": 2}}, "reaction_enthalpy_at_298_K_kJ_mol": {"ωB97M-V": -203.9, "PW6B95-D3(BJ)": -199.2, "PBE0-D3(BJ)": -194.5, "r²SCAN-D4": -183.5, "CCSD(T)": -211.9, "range": "28.4 kJ/mol, 14% of their mean size", "signs": "agree"}, "of_which_zero_point_kJ_mol": 4.2, "reaction_entropy_at_298_K_J_mol_K": 46.0, "ωB97M-V_reaction_free_energy_at_1_bar_kJ_mol": {"100 °C": -220.8, "200 °C": -224.8, "300 °C": -228.7, "400 °C": -232.6}, "paths": [{"whole_spin": "quartet", "tries": 240, "path": "None was found, which doesn't show that the reaction is slow.", "lowest_complexes_found": [{"what": "the products' complex", "enthalpy_over_the_free_reactants_at_298_K_kJ_mol": {"ωB97M-V": -503.4, "PW6B95-D3(BJ)": -486.7, "PBE0-D3(BJ)": -469.9, "r²SCAN-D4": -435.8, "range": "67.6 kJ/mol, 14% of their mean size", "signs": "agree"}, "entropy_at_298_K_J_mol_K": -107.4, "parting": ["Ir–F 4.00 Å, order 0.00", "Al–H 4.30 Å, order 0.00"], "forming": ["Ir–H 1.54 Å, order 0.94", "Al–F 1.65 Å, order 1.12"], "other_bonds_between_the_two": ["F–Al 1.76 Å, order 0.76", "F–Al 1.88 Å, order 0.54"], "charge_on_the_first_reactants_atoms_e": -0.46, "spin_on_them": 2.05}, {"what": "the reactants' complex", "enthalpy_over_the_free_reactants_at_298_K_kJ_mol": {"ωB97M-V": -232.9, "PW6B95-D3(BJ)": -221.5, "PBE0-D3(BJ)": -208.2, "r²SCAN-D4": -181.9, "range": "51.0 kJ/mol, 24% of their mean size", "signs": "agree"}, "entropy_at_298_K_J_mol_K": -117.7, "parting": ["Ir–F 2.01 Å, order 0.44", "Al–H 1.56 Å, order 0.97"], "forming": ["Ir–H 3.94 Å, order 0.00", "Al–F 1.87 Å, order 0.57"], "other_bonds_between_the_two": ["F–Al 1.87 Å, order 0.57"], "charge_on_the_first_reactants_atoms_e": -0.18, "spin_on_them": 2.03}]}], "doubts": ["An open 5d shell has strong spin–orbit coupling, which is left out, and can move these energies by tens of kJ/mol.", "Some of these results are doubtful; see the notes after them."], "notes_on_the_results": {"doubts": ["A complex has an imaginary mode, of 93i cm⁻¹, which is counted as real. A lower structure may lie near.", "At 100 °C and 1 bar a complex's free energy in ωB97M-V is 242 kJ/mol under both the free reactants' and the products'. So once collisions have cooled it the pair can be held there."]}, "run_times": ["search over shapes, conformers and spins, with the learned potential OrbMol-v2, 4 runs (4 to 7 atoms): 10 to 36 s each on 4 vCPUs (AMD EPYC, Intel Xeon).", "ωB97X-D3(BJ) relaxations and vibrations, and single points in four functionals, in PySCF, 2 runs (7 atoms): 3,245 to 5,098 s each on 16 vCPUs (AMD EPYC).", "ωB97X-D3(BJ) relaxations and vibrations, and single points in four functionals, in PySCF, 2 runs (4 atoms): 15 to 22 s each on 4 vCPUs (AMD EPYC).", "search for a reaction's path, with the learned potential OrbMol-v2, 2 runs (11 atoms): 252 to 384 s each on 16 vCPUs (AMD EPYC, Intel Xeon).", "ωB97X-D3(BJ) relaxation of a complex, its vibrations, and single points in four functionals, in PySCF, 2 runs (11 atoms): 1,869 to 2,188 s each on 8 vCPUs (AMD EPYC).", "CCSD(T) in a triple-zeta basis, and MP2 in that and a quadruple-zeta one, in PySCF, 2 runs (7 atoms): 3,029 to 3,116 s each on 16 vCPUs (AMD EPYC).", "CCSD(T) in a triple-zeta basis, and MP2 in that and a quadruple-zeta one, in PySCF, 2 runs (4 atoms): 7 to 49 s each on 4 vCPUs (AMD EPYC)."]}